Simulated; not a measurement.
{"formula": "Ni15ZnSi4", "space_group": "P4/mmm", "property": "plasma frequency and Fermi velocity", "method": {"name": "r²SCAN", "program": "The DFT code and BoltzTraP2 26.3.1", "known_error": "In our tests on 28 metals, its plasma frequencies missed the measured ones by 13% in the median and were mostly too high, most of all in the magnets Fe and FeSn, at 1.7 and 2.6 times the measured."}, "notes": ["BoltzTraP2 interpolated the bands from 630 irreducible k-points. The sums over the Fermi surface are at 300 K, without spin–orbit coupling. The plasma frequency is Drude's, unscreened. All electrons are taken to have one mean free path λ, which isn't calculated. Correlations that make electrons heavier are left out.", "These are the figures of the magnetic order that is given, and can change much with that order.", "The remaining notes are on the crystal's structure and ground state.", "r²SCAN can give a metal moments that are too large, or that the real one lacks, and can choose the wrong order."], "caution": "The crystal's structure or ground state is in some doubt; see the notes after the results.", "values": {"plasma_frequency_eV": 2.21, "rms_fermi_velocity_1e5_m_per_s": 1.93, "resistivity_times_mean_free_path_1e-16_ohm_m2": 23.5, "lowest_plasma_frequency_eV": 1.67, "highest_plasma_frequency_eV": 2.44, "resistivity_times_mean_free_path_along_best_axis_1e-16_ohm_m2": 19.1, "resistivity_times_mean_free_path_along_worst_axis_1e-16_ohm_m2": 43.2, "spin_polarisation_of_current_percent": 20}, "structure": {"cell": {"a": 3.478, "c": 17.408}, "sites": [["Ni", "1a", 0, 0, 0], ["Ni", "2e", 0, 0.5, 0.5], ["Ni", "2g", 0, 0, 0.2035], ["Ni", "2g", 0, 0, 0.401], ["Ni", "4i", 0, 0.5, 0.1044], ["Ni", "4i", 0, 0.5, 0.3016], ["Zn", "1c", 0.5, 0.5, 0], ["Si", "2h", 0.5, 0.5, 0.2003], ["Si", "2h", 0.5, 0.5, 0.4005]], "relaxed_in": "r²SCAN", "starting_structure": "a guess, made by putting other elements into another crystal's structure, and relaxing or resizing it with learned potentials"}, "ground_state": {"method": "r²SCAN", "program": "dft", "energy_above_hull_meV_per_atom": 5, "magnetic_order": "ferromagnetic", "kind_of_order_is_decided_in_this_method": false}, "notes_on_the_results": {"notes": ["The plasma frequency is 2.44 eV in the ab plane and 1.67 along c, with a root mean square of 2.21.", "The resistivity times λ is 19.1 × 10⁻¹⁶ Ω m² in the ab plane and 43.2 along c, with a harmonic mean of 23.5.", "The mean plasma frequency is 1.72 eV for the majority spin and 1.40 eV for the minority spin, which add in squares. In these sums the two spins have 0.09 and 0.44 states per eV and atom, with root-mean-square velocities of 3.57 and 1.34 × 10⁵ m/s. With one relaxation time, the current's spin polarisation is 20%, in favour of the majority spin.", "The remaining notes are on the crystal's structure and ground state.", "The magnetic order is undecided, since the lowest states are too close to rank with confidence."]}, "run_times": {"this_property": ["r²SCAN single point with band energies, 13 runs (20 atoms, 1,024 k-points, spin-polarised): from 34 s (bands at 133 k-points) to 5.3 min (bands at 160 k-points) on 16 vCPUs, summing to 25 min.", "BoltzTraP2, band interpolation and Boltzmann transport, 4 runs (20 atoms): from 5 s (34 bands, 266 irreducible k-points) to 8 s (34 bands, 630 irreducible k-points) on 4 vCPUs, summing to 27 s.", "Together these used 6.6 vCPU-hours."]}}